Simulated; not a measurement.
{"series": "Pd clusters on bare rutile TiO₂(110)", "what_changes": "the number of atoms", "about": "These values are gathered from the members' own records, and the series may have further members that aren't given here. A pair of members is compared in the methods that have both. The methods disagree on it if two put it in opposite orders, each by more than any stated margin, and it's otherwise too close to tell if one is within that margin. Signs are counted likewise. A percentage is null where the mean size is within the margin. Agreement between methods doesn't show that they're right.", "quantities": [{"quantity": "binding of the last atom, against a lone adatom, in eV", "methods_and_checks": ["Slab DFT in our DFT code, on the lowest flat and heaped clusters that a search with learned potentials and DFT found. Each semilocal method relaxed those, and any hybrid's or VASP's values are single points. A positive binding is a gain. One that breaks or much stretches a bond of the slab counts as reacted, and is used only where no other was found, or where most clusters react. A cluster is heaped if an atom sits on top of others, or stands over 1.2 Å above one and clearly further from the slab, so an upright one counts. Any other is called flat, and can be tilted, puckered or even three-dimensional. Either may be a saddle. This method missed our own marks against measurements. In r²SCAN+rVV10, dimers' binding on metals had a median error of 47% (0.09 eV; always guessing the measured median gives 34%), too strong in 6 of 14, with the right sign in 10 of 11 changes over 0.1 eV. Lone atoms' binding, nearly all on metals, had a median error of 26% (0.53 eV; always guessing the measured median gives 15%), too strong in 21 of 26, with the right sign in 48 of 62 changes over 0.1 eV. Whether the flat cluster of six is the lower gave the observed wetting in 50 of 59 pairs, and wrongly said 'wets' in 9 and 'does not wet' in 0, while guessing that metals alone are wetted gets 50. No nitride, silica or passivated face was among these. The search can miss a form's lowest cluster, and the slab, its mesh or a sheet's cell can be too small. A search of twice the effort from another seed, on 25 random pairs whose surface mostly stays intact, ended over 0.1 eV lower for 8 of 129 structures and as much higher for 1 (by at most 1.2 eV, or 11% of that one's binding against free atoms). It found 6 forms that the first hadn't, and missed 3. With a denser mesh (and a metal one layer thicker) or a wider sheet, the binding per atom of 12 clusters of four against free atoms moved by at most 0.09 eV (2%). Heaped less flat moved by at most 0.11 eV (10% of its mean size), but for one case whose new search missed the lowest heap, by 2.0 eV."], "members": [{"member": "2 atoms", "note": "Its own record lists doubts.", "r²SCAN+rVV10": 0.73, "PBEsol": 0.85, "rev-vdW-DF2": 0.7, "HSE06+D3(BJ)": 0.45}, {"member": "3 atoms", "note": "Its own record lists doubts.", "r²SCAN+rVV10": 1.27, "PBEsol": 1.21, "rev-vdW-DF2": 1.09}, {"member": "4 atoms", "note": "Its own record lists doubts.", "r²SCAN+rVV10": 1.42, "PBEsol": 1.73, "rev-vdW-DF2": 1.54}, {"member": "5 atoms", "note": "Its own record lists doubts.", "r²SCAN+rVV10": 1.78, "PBEsol": 1.8, "rev-vdW-DF2": 1.62}, {"member": "6 atoms", "note": "Its own record lists doubts.", "r²SCAN+rVV10": 0.75, "PBEsol": 1.02, "rev-vdW-DF2": 0.91}], "agreement": {"margin": 0.05, "all methods": {"on_each_member's_sign": {"agree": 5, "disagree": 0}, "on_each_pair's_order": {"agree": 9, "disagree": 0, "too_close_to_tell": 1}}, "PBEsol against r²SCAN+rVV10": {"on_each_member's_sign": {"agree": 5, "disagree": 0}, "on_each_pair's_order": {"agree": 9, "disagree": 0, "too_close_to_tell": 1}, "mean_difference": 0.132, "mean_absolute_difference_as_percent_of_the_mean_size": 13.1, "mean_absolute_difference_in_changes_between_members_as_percent_of_their_mean_size": 35.7}, "rev-vdW-DF2 against r²SCAN+rVV10": {"on_each_member's_sign": {"agree": 5, "disagree": 0}, "on_each_pair's_order": {"agree": 9, "disagree": 0, "too_close_to_tell": 1}, "mean_difference": -0.018, "mean_absolute_difference_as_percent_of_the_mean_size": 10.9, "mean_absolute_difference_in_changes_between_members_as_percent_of_their_mean_size": 34.7}}}, {"quantity": "energy per atom over the bulk metal, in eV", "methods_and_checks": ["Slab DFT in our DFT code, on the lowest flat and heaped clusters that a search with learned potentials and DFT found. Each semilocal method relaxed those, and any hybrid's or VASP's values are single points. A positive binding is a gain. One that breaks or much stretches a bond of the slab counts as reacted, and is used only where no other was found, or where most clusters react. A cluster is heaped if an atom sits on top of others, or stands over 1.2 Å above one and clearly further from the slab, so an upright one counts. Any other is called flat, and can be tilted, puckered or even three-dimensional. Either may be a saddle. This method missed our own marks against measurements. In r²SCAN+rVV10, dimers' binding on metals had a median error of 47% (0.09 eV; always guessing the measured median gives 34%), too strong in 6 of 14, with the right sign in 10 of 11 changes over 0.1 eV. Lone atoms' binding, nearly all on metals, had a median error of 26% (0.53 eV; always guessing the measured median gives 15%), too strong in 21 of 26, with the right sign in 48 of 62 changes over 0.1 eV. Whether the flat cluster of six is the lower gave the observed wetting in 50 of 59 pairs, and wrongly said 'wets' in 9 and 'does not wet' in 0, while guessing that metals alone are wetted gets 50. No nitride, silica or passivated face was among these. The search can miss a form's lowest cluster, and the slab, its mesh or a sheet's cell can be too small. A search of twice the effort from another seed, on 25 random pairs whose surface mostly stays intact, ended over 0.1 eV lower for 8 of 129 structures and as much higher for 1 (by at most 1.2 eV, or 11% of that one's binding against free atoms). It found 6 forms that the first hadn't, and missed 3. With a denser mesh (and a metal one layer thicker) or a wider sheet, the binding per atom of 12 clusters of four against free atoms moved by at most 0.09 eV (2%). Heaped less flat moved by at most 0.11 eV (10% of its mean size), but for one case whose new search missed the lowest heap, by 2.0 eV."], "members": [{"member": "2 atoms", "note": "Its own record lists doubts.", "r²SCAN+rVV10": 2.07, "PBEsol": 2.16, "rev-vdW-DF2": 2.0}, {"member": "3 atoms", "note": "Its own record lists doubts.", "r²SCAN+rVV10": 1.77, "PBEsol": 1.9, "rev-vdW-DF2": 1.75}, {"member": "4 atoms", "note": "Its own record lists doubts.", "r²SCAN+rVV10": 1.58, "PBEsol": 1.64, "rev-vdW-DF2": 1.52}, {"member": "5 atoms", "note": "Its own record lists doubts.", "r²SCAN+rVV10": 1.4, "PBEsol": 1.47, "rev-vdW-DF2": 1.36}, {"member": "6 atoms", "note": "Its own record lists doubts.", "r²SCAN+rVV10": 1.45, "PBEsol": 1.48, "rev-vdW-DF2": 1.37}], "agreement": {"margin": 0.04, "all methods": {"on_each_member's_sign": {"agree": 5, "disagree": 0}, "on_each_pair's_order": {"agree": 9, "disagree": 0, "too_close_to_tell": 1}}, "PBEsol against r²SCAN+rVV10": {"on_each_member's_sign": {"agree": 5, "disagree": 0}, "on_each_pair's_order": {"agree": 9, "disagree": 0, "too_close_to_tell": 1}, "mean_difference": 0.076, "mean_absolute_difference_as_percent_of_the_mean_size": 4.6, "mean_absolute_difference_in_changes_between_members_as_percent_of_their_mean_size": 13.9}, "rev-vdW-DF2 against r²SCAN+rVV10": {"on_each_member's_sign": {"agree": 5, "disagree": 0}, "on_each_pair's_order": {"agree": 9, "disagree": 0, "too_close_to_tell": 1}, "mean_difference": -0.054, "mean_absolute_difference_as_percent_of_the_mean_size": 3.3, "mean_absolute_difference_in_changes_between_members_as_percent_of_their_mean_size": 9.0}}}, {"quantity": "heaped less flat, for the whole cluster (positive if flat is lower), in eV", "methods_and_checks": ["Slab DFT in our DFT code, on the lowest flat and heaped clusters that a search with learned potentials and DFT found. Each semilocal method relaxed those, and any hybrid's or VASP's values are single points. A positive binding is a gain. One that breaks or much stretches a bond of the slab counts as reacted, and is used only where no other was found, or where most clusters react. A cluster is heaped if an atom sits on top of others, or stands over 1.2 Å above one and clearly further from the slab, so an upright one counts. Any other is called flat, and can be tilted, puckered or even three-dimensional. Either may be a saddle. This method missed our own marks against measurements. In r²SCAN+rVV10, dimers' binding on metals had a median error of 47% (0.09 eV; always guessing the measured median gives 34%), too strong in 6 of 14, with the right sign in 10 of 11 changes over 0.1 eV. Lone atoms' binding, nearly all on metals, had a median error of 26% (0.53 eV; always guessing the measured median gives 15%), too strong in 21 of 26, with the right sign in 48 of 62 changes over 0.1 eV. Whether the flat cluster of six is the lower gave the observed wetting in 50 of 59 pairs, and wrongly said 'wets' in 9 and 'does not wet' in 0, while guessing that metals alone are wetted gets 50. No nitride, silica or passivated face was among these. The search can miss a form's lowest cluster, and the slab, its mesh or a sheet's cell can be too small. A search of twice the effort from another seed, on 25 random pairs whose surface mostly stays intact, ended over 0.1 eV lower for 8 of 129 structures and as much higher for 1 (by at most 1.2 eV, or 11% of that one's binding against free atoms). It found 6 forms that the first hadn't, and missed 3. With a denser mesh (and a metal one layer thicker) or a wider sheet, the binding per atom of 12 clusters of four against free atoms moved by at most 0.09 eV (2%). Heaped less flat moved by at most 0.11 eV (10% of its mean size), but for one case whose new search missed the lowest heap, by 2.0 eV."], "members": [{"member": "3 atoms", "note": "Its own record lists doubts.", "r²SCAN+rVV10": 0.6, "PBEsol": 0.25, "rev-vdW-DF2": 0.31}, {"member": "4 atoms", "note": "Its own record lists doubts.", "r²SCAN+rVV10": 0.06, "PBEsol": 0.08, "rev-vdW-DF2": 0.08, "HSE06+D3(BJ)": -0.15}, {"member": "5 atoms", "note": "Its own record lists doubts.", "r²SCAN+rVV10": -1.06, "PBEsol": -1.0, "rev-vdW-DF2": -0.91}, {"member": "6 atoms", "note": "Its own record lists doubts.", "r²SCAN+rVV10": -0.59, "PBEsol": -0.72, "rev-vdW-DF2": -0.63, "HSE06+D3(BJ)": -0.82}], "agreement": {"margin": 0.05, "all methods": {"on_each_member's_sign": {"agree": 3, "disagree": 1}, "on_each_pair's_order": {"agree": 6, "disagree": 0}}, "PBEsol against r²SCAN+rVV10": {"on_each_member's_sign": {"agree": 4, "disagree": 0}, "on_each_pair's_order": {"agree": 6, "disagree": 0}, "mean_difference": -0.1, "mean_absolute_difference_as_percent_of_the_mean_size": 24.2, "mean_absolute_difference_in_changes_between_members_as_percent_of_their_mean_size": 24.5}, "rev-vdW-DF2 against r²SCAN+rVV10": {"on_each_member's_sign": {"agree": 4, "disagree": 0}, "on_each_pair's_order": {"agree": 6, "disagree": 0}, "mean_difference": -0.04, "mean_absolute_difference_as_percent_of_the_mean_size": 21.6, "mean_absolute_difference_in_changes_between_members_as_percent_of_their_mean_size": 24.5}, "HSE06+D3(BJ) against r²SCAN+rVV10": {"on_each_member's_sign": {"agree": 1, "disagree": 1}, "on_each_pair's_order": {"agree": 1, "disagree": 0}, "mean_difference": -0.22, "mean_absolute_difference_as_percent_of_the_mean_size": 67.7, "mean_absolute_difference_in_changes_between_members_as_percent_of_their_mean_size": 3.1}}}]}